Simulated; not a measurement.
{"formula": "Ca2Nb2O7", "space_group": "P-1", "property": "lattice thermal conductivity", "of": {"temperature_K": 300}, "method": {"name": "the phonons' Boltzmann equation with three-phonon, four-phonon and isotope scattering, and wave-like tunnelling between branches, on forces from r²SCAN", "program": "The DFT code, phono3py 4.13 and FourPhonon 1.3, with our own scripts for the force constants", "known_error": "In our test of r²SCAN near 300 K on 44 crystals that are bonded in three dimensions, it lay typically 13% above single crystals' measured values and 50% above polycrystals', and one in ten was off by a factor of 2."}, "notes": ["The crystal is taken as perfectly ordered, and any mixing of its elements on one kind of site, as in a solid solution, would usually lower the conductivity, and greatly if their masses differ widely.", "The conductivity is a mean over directions, for the perfect lattice as it is at 0 K, whether or not that survives to this temperature.", "The force constants were fitted to the forces in 142 randomly displaced supercells, with Born charges found by perturbation theory with r²SCAN.", "The strongest bonds set the cubic forces' share, which says little of a loosely held atom.", "The carriers' medians are weighted by the heat that each mode carries, and that of the free path needn't be the product of the other two. These medians follow whichever modes still carry the heat, so more scattering can raise them.", "Branches are counted from the lowest at each wavevector.", "The phonons' mesh has 343 wavevectors, and a listed mode's share of the heat is that of all its equivalent wavevectors together. The modes nearest Γ also stand for the longer waves that the mesh misses, so their shares, and those of the lowest frequencies, depend on the mesh.", "Tunnelling between branches is in the conductivity, and is left out of the shares of the heat and of the medians.", "An element's sites are numbered in the order in which the structure lists them.", "Wavevectors q are in the reciprocal axes of the conventional cell.", "The remaining notes are on the crystal's structure and ground state.", "In a wide-gap oxide of Ti, V, Nb, Ta, Mo or W, the gap in r²SCAN is typically 0 to 15% below the measured edge of absorption, by our tests."], "structure": {"cell": {"a": 6.922, "b": 7.282, "c": 7.302, "alpha": 82.17, "beta": 80, "gamma": 64.12}, "sites": [["Ca", "2i", 0.2417, 0.3467, 0.3411], ["Ca", "2i", 0.252, 0.743, 0.9678], ["Nb", "2i", 0.2342, 0.8429, 0.453], ["Nb", "2i", 0.2898, 0.2426, 0.839], ["O", "2i", 0.0494, 0.14, 0.4248], ["O", "2i", 0.1325, 0.1065, 0.9638], ["O", "2i", 0.1338, 0.4245, 0.6647], ["O", "2i", 0.2769, 0.6627, 0.2838], ["O", "2i", 0.3421, 0.3789, 0.0114], ["O", "2i", 0.3853, 0.7445, 0.6529], ["O", "2i", 0.4521, 0.9438, 0.2898]], "relaxed_in": "r²SCAN", "starting_structure": "a guess, made by putting other elements into another crystal's structure, and relaxing or resizing it with learned potentials"}, "values": {"conductivity_W_per_m_K": 2.6, "conductivity_by_axis_W_per_m_K": {"a": 2.6, "b": 2.4, "c": 2.6}, "principal_conductivities_W_per_m_K": [2.3, 2.5, 3.0], "isotopically_pure_conductivity_W_per_m_K": 2.6, "conductivity_in_100_nm_grains_W_per_m_K": 2.1, "conductivity_by_axis_within_one_100_nm_grain_W_per_m_K": {"a": 2.2, "b": 2.0, "c": 2.1}, "frequency_below_which_heat_is_carried_in_100_nm_grains_cm-1": {"50%": 66, "90%": 285}, "percent_of_heat_by_the_lowest_three_branches_in_100_nm_grains": 58, "lattice_thermal_diffusivity_mm2_per_s": 1.2, "isochoric_heat_capacity_MJ_per_m3_K": 2.16, "heat_carriers": {"median_free_path_nm": 17, "median_speed_km_per_s": 2.7, "median_lifetime_ps": 5.3, "percent_of_heat_capacity_that_carries_half_the_heat": 0.85}, "frequency_below_which_heat_is_carried_cm-1": {"50%": 53, "90%": 231}, "percent_of_heat_by_frequency_cm-1": {"0 to 100": 74, "100 to 200": 14, "200 to 300": 4, "300 to 400": 2, "400 to 500": 0, "500 to 600": 1, "over 600": 4}, "percent_of_heat_by_branch": {"1": 27, "2": 23, "3": 17, "4": 5, "5": 2, "6": 2, "7 to 66": 24}, "modes_that_carry_the_most_heat": [{"branch": 1, "at": "q = (0, 0, 1/7)", "equivalent_wavevectors": 2, "frequency_cm-1": 15, "speed_km_per_s": 2.6, "lifetime_ps": 75, "percent_of_heat": 3.2}, {"branch": 2, "at": "q = (0, 0, 1/7)", "equivalent_wavevectors": 2, "frequency_cm-1": 19, "speed_km_per_s": 3.0, "lifetime_ps": 59, "percent_of_heat": 3.1}, {"branch": 1, "at": "q = (0, 1/7, 0)", "equivalent_wavevectors": 2, "frequency_cm-1": 18, "speed_km_per_s": 2.5, "lifetime_ps": 62, "percent_of_heat": 2.6}, {"branch": 3, "at": "q = (0, 0, 1/7)", "equivalent_wavevectors": 2, "frequency_cm-1": 42, "speed_km_per_s": 6.1, "lifetime_ps": 12, "percent_of_heat": 2.6}, {"branch": 2, "at": "q = (0, 1/7, 0)", "equivalent_wavevectors": 2, "frequency_cm-1": 24, "speed_km_per_s": 3.7, "lifetime_ps": 24, "percent_of_heat": 2.1}, {"branch": 1, "at": "q = (1/7, 1/7, 0)", "equivalent_wavevectors": 2, "frequency_cm-1": 19, "speed_km_per_s": 2.5, "lifetime_ps": 37, "percent_of_heat": 1.6}, {"branch": 2, "at": "q = (1/7, 0, 0)", "equivalent_wavevectors": 2, "frequency_cm-1": 23, "speed_km_per_s": 2.9, "lifetime_ps": 27, "percent_of_heat": 1.5}, {"branch": 3, "at": "q = (1/7, 1/7, 1/7)", "equivalent_wavevectors": 2, "frequency_cm-1": 51, "speed_km_per_s": 5.0, "lifetime_ps": 9.3, "percent_of_heat": 1.4}], "heat_capacity_weighted_anharmonic_linewidth_percent_of_frequency": 3.0, "cubic_forces_at_classical_thermal_displacements_percent_of_harmonic": 16, "four_phonon_percent_of_heat_carrying_phonons_scattering": 10, "tunnelling_percent_of_conductivity": 19}, "ground_state": {"method": "r²SCAN", "program": "dft", "energy_above_hull_meV_per_atom": 62, "magnetic_order": "none"}, "notes_on_the_results": {"notes": ["The direction of the lowest principal value lies 44° from a.", "The conductivity would be 9% higher without four-phonon scattering, and unchanged in the relaxation-time approximation.", "Our own correction for the longest sound waves, which phono3py's mesh samples poorly, gives 12% of the conductivity.", "The grains' walls are taken to scatter every phonon. The conductivity in grains includes 0.51 W/(m K) of tunnelling, which was calculated again with the walls' scattering added to the modes' widths. The values by axis within one grain include tunnelling.", "Tunnelling isn't calculated again for the mean values without four-phonon scattering and with one isotope of each element, but is held at 0.51 W/(m K).", "By the fitted force constants, the lowest optical mode at Γ is 74 cm⁻¹, with 45% of its kinetic energy on Nb (33% on Nb1 and 12% on Nb2), 35% on O (15% on O7) and 20% on Ca (15% on Ca2); and the lowest mode of the waves that double the cell, at q = (0, 0, 1/2), is 48 cm⁻¹, moving the atoms mostly along b, with 50% of its kinetic energy on Nb (46% on Nb1), 30% on O and 20% on Ca (19% on Ca1). A mode can be low because its atoms are heavy, so these shares needn't show which atom is held most loosely.", "A separate calculation of its harmonic spectrum, by frozen waves, found no imaginary mode at its own wavevectors.", "The remaining notes are on the crystal's structure and ground state.", "The crystal lies 62 meV per atom above another structure of this formula, in space group Pna2_1."]}, "run_times": {"this_property": ["Drawing of randomly displaced supercells: 3 s on 4 vCPUs (AMD EPYC).", "r²SCAN single point, 138 runs: from 5 s (66 atoms, 4 k-points) to 64 s (110 atoms, 2×2×2 k-mesh) on 16 vCPUs, summing to 32 min.", "r²SCAN single point, 8 runs (2 k-points): from 14 s (66 atoms) to 34 s (88 atoms) on 4 vCPUs (Intel Xeon), summing to 2.8 min.", "r²SCAN DFPT permittivity and Born charges with their ground state (22 atoms, 36 k-points, further k-points of its own for the field's response): 13 s on 16 vCPUs (AMD EPYC).", "phono3py and FourPhonon, phonon Boltzmann transport with three-phonon scattering and randomly sampled four-phonon processes, after a fit of force constants to given forces (22 atoms, 343 three-phonon q-points): 18 min on 16 vCPUs (AMD EPYC).", "Together these used 14 vCPU-hours."]}}